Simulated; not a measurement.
{"formula": "Sr2V2O7", "space_group": "P-1", "property": "surface energy and band edges", "of": {"face": "(1 -2 0)", "termination": "half a plane of O, with half a plane of O at 1.00 Å and O at 1.17 Å beneath it as cut"}, "method": {"name": "r²SCAN on a slab", "program": "dft"}, "notes": ["The cut isn't flat, but goes round some atoms.", "The cut breaks 11.2 Sr–O (2.44 to 2.66 Å) and 3.7 V–O (1.89 to 2.03 Å) bonds per nm², for the two new faces together.", "The slab is bare and stoichiometric. A learned potential (PET-OMat) chose its cut and starting positions, from which r²SCAN relaxed it, with its middle held.", "The remaining notes are on the crystal's structure and ground state.", "A crystal with this formula and space group has been made, but this one began from another, predicted structure, and needn't have the same arrangement of atoms.", "In our tests on thirteen oxides of pentavalent V, the gap in r²SCAN was from 13% narrower than the measured one to 30% wider, and more often wider."], "caution": "Some of these results are doubtful; see the notes after them.", "values": {"surface_energy_J_per_m2": null, "ionisation_energy_eV": null, "electron_affinity_eV": null}, "structure": {"cell": {"a": 6.844, "b": 7.13, "c": 7.233, "alpha": 88.55, "beta": 63.9, "gamma": 84.57}, "sites": [["Sr", "2i", 0.2142, 0.4235, 0.2256], ["Sr", "2i", 0.2486, 0.8496, 0.8225], ["V", "2i", 0.2193, 0.9405, 0.3467], ["V", "2i", 0.3191, 0.3382, 0.7292], ["O", "2i", 0.0319, 0.9031, 0.6233], ["O", "2i", 0.1496, 0.212, 0.9305], ["O", "2i", 0.1827, 0.4378, 0.599], ["O", "2i", 0.2351, 0.7798, 0.1798], ["O", "2i", 0.3848, 0.1087, 0.2311], ["O", "2i", 0.3891, 0.5122, 0.8412], ["O", "2i", 0.448, 0.8088, 0.4254]], "relaxed_in": "r²SCAN", "starting_structure": "a guess, made by putting other elements into another crystal's structure, and relaxing or resizing it with learned potentials", "slab": {"atoms": 132, "thickness_A": 17.7, "surface_cell": {"a": 7.23, "b": 14.81, "gamma": 86.0}}}, "ground_state": {"method": "r²SCAN", "program": "dft", "energy_above_hull_meV_per_atom": 14, "magnetic_order": "none"}, "notes_on_the_results": {"notes": ["More than 3.5 Å below the face, neighbouring atoms move 0.6 Å against each other as the slab relaxes, so it may no longer be a piece of this crystal. So its figures are unreliable, and none is given as a value.", "The remaining notes are on the crystal's structure and ground state.", "The crystal lies 14 meV per atom above another structure of this formula, in space group P4_1."], "on_the_method": {"known_error": "None applies, since it gives no value."}}, "run_times": {"this_property": ["The learned potential PET-OMat, first guess at the structure, which DFT may not use (22 atoms): 15 s on 4 vCPUs (AMD EPYC).", "The learned potential PET-OMat, screening and relaxations of candidate slabs, 3 runs (at most 128 atoms): from 2.2 min (1 face) to 11 min (15 faces) on 16 vCPUs, summing to 16 min.", "r²SCAN relaxation in a fixed cell, 6 runs (cell with vacuum): from 17 s (44 atoms, 9 k-points, 6 steps) to 3.8 min (132 atoms, 6 k-points, 12 steps) on 16 vCPUs, summing to 6.8 min.", "r²SCAN single point, 7 runs: from 15 s (44 atoms, 9 k-points, cell with vacuum) to 90 s (132 atoms, 6 k-points, cell with vacuum) on 16 vCPUs, summing to 3.7 min.", "r²SCAN single point, 4 runs: from 10 s (22 atoms, 36 k-points) to 30 s (44 atoms, 4 k-points, cell with vacuum) on 4 vCPUs (AMD EPYC), summing to 69 s.", "r²SCAN single point with band energies, 3 runs (cell with vacuum): from 38 s (66 atoms, 9 k-points, bands at 20 k-points) to 2.2 min (132 atoms, 6 k-points, bands at 17 k-points) on 16 vCPUs (AMD EPYC), summing to 3.5 min.", "r²SCAN single point with band energies (22 atoms, 3×3×3 k-mesh, bands at 1 k-point): 14 s on 4 vCPUs (AMD EPYC).", "HSE06 single point with band energies (22 atoms, 3×3×3 k-mesh, bands at 3 k-points): 30 s on 16 vCPUs (AMD EPYC).", "HSE06 single point, 2 runs (44 atoms, 4 k-points, cell with vacuum): 37 to 40 s each on 16 vCPUs (AMD EPYC).", "Together these used 8.7 vCPU-hours.", "These runs were for 3 cuts of its faces together."]}}